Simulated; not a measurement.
{"property": "how strain changes a point defect's energies", "host": "rutile GeO2", "formula": "GeO2", "defect": "As on a site of Ge paired with Sb on a site of Ge", "symbol": "As_Ge–Sb_Ge", "method": "Plane-wave PAW DFT, in a supercell of 144 sites with one k-point away from Γ, Gaussian smearing of 0.01 eV and no symmetry, at 0 K and without vibrations, dispersion or spin–orbit coupling. Each charge starts from its own lowest site, structure and spin, which a search of many sites, rebonded shapes and random moves had found in r²SCAN and HSE06, without strain and with an older build. HSE06 relaxed the atoms to 0.005 eV/Å without strain, and to 0.01 at each strain of the series. DD-r²SCAN and r²SCAN each moved the atoms again, without strain. Each method has its own lattice and elastic constants, and its cutoff's middle is 510 eV in HSE06, 570 eV in DD-r²SCAN and 570 eV in r²SCAN. DD-r²SCAN is a dielectric-dependent global hybrid on r²SCAN, whose 24.9% of exact exchange is the inverse of r²SCAN's optical permittivity. G₀W₀ gives only the slope of the host's gap, on r²SCAN's orbitals and lattice and among 4×4×4 k-points, and warned that its gap or screening isn't converged. Each relaxed cell was searched for lower electronic states. A strained one starts from the unstrained structure and magnetic order, so another form may come lower under strain. Dipoles come from the stress less the perfect supercell's, averaged over the defect's own symmetry. Charged formation energies have Kumagai and Oba's correction, with r²SCAN's static permittivity and its slope in the strain. Their dipoles take the band edge's own slope, in place of the program's estimated offset.", "known_error": "Against measurements, and as a share of their mean size, HSE06 missed the volumes of 12 dopants in Si, Ge, GaAs and diamond by 20% on average, the pressure shifts of 16 levels in Si, Ge, GaAs and InP by 19%, and the traceless dipoles of 6 defects in Si and diamond by 26%, with every clear sign right. Most of those levels' shifts are largely the band's own. No other host was checked, and so no oxide or nitride.", "definitions": "Strain and stress are positive in tension. The conventional cell's a lies along x and its b in the plane of x and y, and tensors are listed as xx, yy, zz, yz, xz and xy. The elastic dipole is minus the formation energy's slope in the strain, with the atoms' chemical potentials fixed. The relaxation volume is that energy's slope in the pressure, where 1 Å³ is 6.24 meV/GPa. It's the crystal's change of volume at a fixed number of sites. An atom's listed neighbours are only its nearest, and may leave out bonds that are over about a tenth longer. A charged defect's values depend on where its electrons go, and have the Fermi level tied to the valence band's top unless they name the conduction band. Where a strain splits either edge, dipoles and slopes take its mean, while the series takes the highest valence state and the lowest conduction one. Under biaxial strain the crystal is a film on the named plane with a free face, and under uniaxial stress a bar along the named direction with free sides, both by linear elasticity. The values hold only for the printed form and its copies under the host's symmetry. Any form on an unlike site or along an unlike bond wasn't strained, though it can lie close in energy and have slopes of the other sign.", "notes": ["At the charge +2: In the search this pair lay above its separated parts at every Fermi level, so it isn't bound, and would last only while they can't move."], "host_crystal": {"space_group": "P4_2/mnm", "a_b_c_Å": {"HSE06": [4.408, 4.408, 2.861], "DD-r²SCAN": [4.369, 4.369, 2.844], "r²SCAN": [4.412, 4.412, 2.87]}, "volume_per_atom_Å3": {"HSE06": 9.27, "DD-r²SCAN": 9.05, "r²SCAN": 9.31}, "bulk_modulus_GPa": {"HSE06": 244, "DD-r²SCAN": 274, "r²SCAN": 241}, "elastic_constants_in_HSE06_GPa": {"C11": 330, "C12": 179, "C13": 183, "C33": 603, "C44": 158, "C66": 261}, "band_gap_eV": {"HSE06": 3.85, "DD-r²SCAN": 5.43, "r²SCAN": 2.5}, "gap_under_pressure_meV_per_GPa": {"HSE06": 52.8, "DD-r²SCAN": 52.1, "r²SCAN": 51.4, "G₀W₀": 64.3}, "dipole_to_add_per_unit_charge_for_the_conduction_band_in_HSE06_eV": [11.6, 11.6, 20.1, 0.0, 0.0, 0.0]}, "states": [{"charge": 2, "net_spin_μB": 0, "structure_in_HSE06": {"point_group_within_0.1_Å": "m", "in_words": "One Sb has 6 O at 1.94 to 1.97 Å, and lies on a site of Ge, which in the perfect crystal has 6 neighbours at a mean 1.89 Å. One As has 6 O at 1.82 to 1.88 Å, and lies on a site of Ge, which in the perfect crystal has 6 neighbours at a mean 1.88 Å.", "nearest_atoms_Å": ["As 1.12 -1.12 0.72", "Sb -1.12 1.12 -0.72", "O 0.26 -1.93 2.10", "O 2.41 -2.41 0.71", "O 1.93 -0.26 2.10", "O 0.24 -1.91 -0.67", "O 1.91 -0.24 -0.67", "O -0.21 0.21 0.78", "O -1.99 1.99 -2.22", "O -1.97 1.97 0.79", "O -2.49 -0.27 -0.71", "O 0.27 2.49 -0.71", "O -0.24 0.24 -2.21"]}, "Bader_charges_and_volumes_in_HSE06": "Sb +3.20 e and 8.3 Å³; As +3.00 e and 5.7 Å³; the perfect host's Ge +2.64 e and 5.9 Å³; the perfect host's O -1.32 e and 11.0 Å³", "elastic_dipole_eV": {"HSE06": [9.7, 9.7, 11.9, 0.1, -0.1, 2.7], "DD-r²SCAN": [10.1, 10.1, 12.9, 0.1, -0.1, 2.8], "r²SCAN": [10.0, 10.0, 12.5, 0.1, -0.1, 2.6]}, "relaxation_volume_Å3": {"HSE06": 6.6, "DD-r²SCAN": 6.2, "r²SCAN": 6.9}, "relaxation_volume_with_the_Fermi_level_at_the_conduction_band_Å3": {"HSE06": 23.5, "DD-r²SCAN": 22.9, "r²SCAN": 23.4}, "slopes_of_the_formation_energy": {"meV_per_%_of_biaxial_strain": {"(0 0 1)": {"HSE06": -123, "DD-r²SCAN": -122, "r²SCAN": -123}}, "meV_per_%_of_strain_under_uniaxial_stress": {"[1 0 0]": {"HSE06": -34, "DD-r²SCAN": -32, "r²SCAN": -33}}}}, {"charge": 0, "net_spin_μB": 0, "structure_in_HSE06": {"point_group_within_0.1_Å": "mm2", "in_words": "One Sb has 6 O at 1.90 to 1.97 Å, and lies on a site of Ge, which in the perfect crystal has 6 neighbours at a mean 1.89 Å. One As has 6 O at 1.90 to 2.17 Å, and lies 0.16 Å from a site of Ge, which in the perfect crystal has 6 neighbours at a mean 1.89 Å.", "nearest_atoms_Å": ["As 0.00 0.00 -1.51", "Sb 0.00 0.00 1.51", "O 0.96 -0.96 0.19", "O -0.88 0.88 -2.95", "O -0.96 0.96 0.19", "O 0.88 -0.88 -2.95", "O 0.87 -0.87 3.03", "O -0.87 0.87 3.03", "O -1.40 -1.40 1.51", "O 1.40 1.40 1.51", "O -1.44 -1.44 -1.38", "O 1.44 1.44 -1.38"]}, "Bader_charges_and_volumes_in_HSE06": "Sb +3.20 e and 8.1 Å³; As +2.00 e and 9.5 Å³", "elastic_dipole_eV": {"HSE06": [24.7, 24.7, 35.5, 0.0, 0.0, 2.2], "DD-r²SCAN": [27.2, 27.2, 37.7, 0.0, 0.0, 2.3], "r²SCAN": [24.7, 24.7, 35.6, 0.0, 0.0, 2.1]}, "relaxation_volume_Å3": {"HSE06": 17.2, "DD-r²SCAN": 16.9, "r²SCAN": 17.6}, "slopes_of_the_formation_energy": {"meV_per_%_of_biaxial_strain": {"(0 0 1)": {"HSE06": -278, "DD-r²SCAN": -313, "r²SCAN": -277}}, "meV_per_%_of_strain_under_uniaxial_stress": {"[1 0 0]": {"HSE06": -76, "DD-r²SCAN": -82, "r²SCAN": -73}}}}], "levels": [{"transition": "(+2/0)", "notes": ["These charges' lowest forms are different centres, on unlike sites, along unlike axes or with their parts exchanged. So this level and its shifts hold only if the defect can move from one to the other."], "above_the_valence_band_eV": {"HSE06": 3.27, "DD-r²SCAN": 4.16, "r²SCAN": 2.28}, "growth_of_its_distance_from_the_valence_band_meV_per_GPa": {"HSE06": 33, "DD-r²SCAN": 34, "r²SCAN": 33}, "growth_of_its_distance_from_the_conduction_band_meV_per_GPa": {"HSE06": 20, "DD-r²SCAN": 19, "r²SCAN": 18}}], "agreement_of_the_methods": "Each of the defect's volumes and slopes has 3 methods. Of the 9 that aren't close to zero, they agree on every sign, and their range is a median 5% of the largest size. They agree on the order of the charges' volumes.", "series_in_HSE06": {"hydrostatic_pressure": {"volume_change_%": [-1.5, 0.0, 1.5], "pressure_GPa": [3.84, 0.0, -3.49], "band_gap_eV": [4.052, 3.854, 3.665], "charge_+2": {"change_in_formation_energy_meV": [154, 0, -151], "the_same_at_the_conduction_band_meV": [550, 0, -529], "mean_distance_from_Sb_to_its_6_nearest_O_Å": [1.941, 1.949, 1.956], "mean_distance_from_As_to_its_6_nearest_O_Å": [1.824, 1.831, 1.838]}, "charge_0": {"change_in_formation_energy_meV": [403, 0, -385], "mean_distance_from_Sb_to_its_6_nearest_O_Å": [1.933, 1.942, 1.95], "mean_distance_from_As_to_its_4_nearest_O_Å": [1.962, 1.971, 1.98]}, "(+2/0)_between_different_centres_above_the_valence_band_eV": [3.392, 3.268, 3.151]}, "biaxial_strain_on_(0 0 1)": {"strain_%": [-2.0, -1.0, 0.0, 1.0, 2.0], "stress_GPa": [-8.97, -4.23, 0.0, 3.73, 6.98], "volume_change_per_unit_strain": 1.39, "band_gap_eV": [4.126, 3.977, 3.854, 3.756, 3.685], "rise_of_the_valence_top_beyond_its_mean_slope_meV": [-15, -4, 0, -4, -15], "charge_+2": {"change_in_formation_energy_meV": [226, 119, 0, -130, -270], "the_same_at_the_conduction_band_meV": [770, 366, 0, -325, -607], "mean_distance_from_Sb_to_its_6_nearest_O_Å": [1.937, 1.943, 1.949, 1.954, 1.96], "mean_distance_from_As_to_its_6_nearest_O_Å": [1.82, 1.826, 1.831, 1.836, 1.842]}, "charge_0": {"change_in_formation_energy_meV": [615, 293, 0, -262, -492], "mean_distance_from_Sb_to_its_6_nearest_O_Å": [1.926, 1.934, 1.942, 1.95, 1.958], "mean_distance_from_As_to_its_4_nearest_O_Å": [1.953, 1.962, 1.971, 1.98, 1.989]}, "(+2/0)_between_different_centres_above_the_valence_band_eV": [3.462, 3.354, 3.268, 3.201, 3.157]}, "uniaxial_stress_along_[1 0 0]": {"strain_%": [-1.0, 0.0, 1.0], "stress_GPa": [-2.19, 0.0, 2.19], "volume_change_per_unit_strain": 0.38, "band_gap_eV": [3.891, 3.854, 3.829], "rise_of_the_valence_top_beyond_its_mean_slope_meV": [-7, 0, -6], "charge_+2": {"change_in_formation_energy_meV": [19, 0, -48], "the_same_at_the_conduction_band_meV": [94, 0, -97], "mean_distance_from_Sb_to_its_6_nearest_O_Å": [1.947, 1.949, 1.95], "mean_distance_from_As_to_its_6_nearest_O_Å": [1.83, 1.831, 1.833]}, "charge_0": {"change_in_formation_energy_meV": [74, 0, -79], "mean_distance_from_Sb_to_its_6_nearest_O_Å": [1.94, 1.942, 1.944], "mean_distance_from_As_to_its_4_nearest_O_Å": [1.969, 1.971, 1.974]}, "(+2/0)_between_different_centres_above_the_valence_band_eV": [3.295, 3.268, 3.252]}}, "run_times": ["HSE06 relaxation and search for lower states of the perfect supercell, in the DFT code (144 atoms): 21 s on one H200.", "HSE06 relaxation and search for lower states, in the DFT code, 2 runs (144 atoms): 29 to 38 s each on one H100.", "HSE06 relaxations and searches for lower states under strain of the perfect supercell, in the DFT code, 2 runs (144 atoms): 35 to 42 s each on one H200.", "HSE06 relaxations and searches for lower states under strain of the perfect supercell, in the DFT code (144 atoms): 75 s on one H100.", "HSE06 relaxations and searches for lower states under strain, in the DFT code, 2 runs (144 atoms): 172 to 181 s each on one H100.", "DD-r²SCAN relaxation and search for lower states of the perfect supercell, in the DFT code (144 atoms): 28 s on one H200.", "DD-r²SCAN relaxation and search for lower states, in the DFT code, 2 runs (144 atoms): 38 to 40 s each on one H100.", "r²SCAN relaxation and search for lower states of the perfect supercell, in the DFT code (144 atoms): 155 s on 8 vCPUs (Intel Xeon).", "r²SCAN relaxation and search for lower states, in the DFT code, 2 runs (144 atoms): 127 to 128 s each on 8 vCPUs (AMD EPYC 9755)."]}